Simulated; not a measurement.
{"material": "Fd-3m Si(100) on I-4 ZnIn₂Se₄(100)", "family": "junctions of semiconductors and insulators", "design": {"substrate": "ZnIn2Se4", "film": "Si", "fit": 1}, "method": "One abrupt interface between two stoichiometric slabs in vacuum, at 0 K, with the film strained to the substrate. Indices are on the axes of each space group's standard setting. Each crystal was relaxed beforehand in r²SCAN+rVV10 in VASP. The learned potential PET-MAD ranked its faces and endings, and with D3 chose the arrangement, and but for magnetic metals and some other magnets set the film's thinning and inner displacements and each slab's far face, which DFT holds as they are. r²SCAN+rVV10 in our DFT code (PAW, 480 eV, dipole correction) relaxed up to 6 Å on each side of the interface, and the same atoms of each slab alone, for up to three pairs of endings. The values are those of the pair with the highest work of separation less the cost of its two cuts, which is the potential's less what the bare slabs gain in DFT. Band edges are those of the unstrained bulk crystals in HSE06, plus any spin–orbit shift from r²SCAN in VASP, lined up by the atoms' potentials in each slab's middle, and followed to the interface along any field there.", "check_against_measurements": {"summary": "The valence offsets were compared with published measurements on 103 pairs, whatever face was measured, and the conduction offsets on 40, many of them derived from measured gaps. They were 0.91 and 0.93 eV off (root mean square). Half of the valence offsets were within 0.38 eV, but 19 missed by over 1 eV, and the worst by 3.9 eV. Sorted afterwards, those with a face that is said to be made neutral by a partly filled plane, or with a warning of a field, did no better than predicting no change, and those with a gap of over 6 eV were about 1.2 eV off. The work and the dipole are unchecked. About a fifth of the library was added after this comparison: most of its magnets, ordered alloys and semimetals, every crystal of over 24 atoms, and those with Pr, Nd or a noble gas.", "properties": {"valence offset": {"bar": "missed, with a mean error in a change of 0.92 eV, against a bar of 0.35 and 1.76 for predicting no change", "least_change_taken_as_resolved": "0.95 eV"}, "conduction offset": {"bar": "missed, with a mean error in a change of 0.70 eV, against a bar of 0.35 and 1.42 for predicting no change", "least_change_taken_as_resolved": "0.95 eV"}}}, "known_limit": "Our DFT code often warns that a k-mesh, which is shifted off Γ, lacks the crystal's symmetry. For 107 bulk crystals with that warning, the HSE06 gaps were within 0.1 eV of VASP's. Its effect on the slabs is untested.", "warnings": ["Nothing tests how far the two crystals would react in time, or whether this interface could be grown. Other faces, endings or oxygen contents can give very different values."], "caution": "Some of these results are doubtful; see the notes after them.", "substrate": {"formula": "ZnIn2Se4", "space_group": "I-4", "lattice_lengths_A": [5.704, 5.704, 11.548], "face": "(100)", "cells_in_the_ending": 1, "outer_planes_before_relaxing": "Se₂, ZnIn₂ at 1.6 Å, Se₃ at 3.0 Å (the cut goes through a plane of Se₃, and leaves it partly filled, with Se₂)", "on_the_relaxed_bare_face": "each element's outermost atom lies at a depth of 0.0 Å for Se, 1.3 Å for In and 2.0 Å for Zn", "hse06_gap_eV": 1.82, "r2scan_rvv10_gap_without_spin_orbit_coupling_eV": 1.47, "spin_orbit_coupling_included": true, "bare_ionisation_energy_eV": 6.76, "bare_electron_affinity_eV": 4.95}, "film": {"formula": "Si", "space_group": "Fd-3m", "lattice_lengths_A": [5.431, 5.431, 5.431], "face": "(100)", "cells_in_the_ending": 1, "outer_planes_before_relaxing": "Si, Si at 1.4 Å, Si at 2.7 Å", "note": "The lattice lengths are the unstrained crystal's, and the bare levels the strained film's.", "hse06_gap_eV": 1.12, "r2scan_rvv10_gap_without_spin_orbit_coupling_eV": 0.72, "spin_orbit_coupling_included": false, "bare_ionisation_energy_eV": 5.17, "bare_electron_affinity_eV": 4.06}, "fit": "9 cells of Si(100) on 2 of ZnIn₂Se₄(100), with [01-1] along [010], in 131.7 Å² and 283 atoms; the film is strained by +0.2% and −1.0% in the plane and +0.4% along its normal", "values": {"valence_offset_eV": 0.76, "conduction_offset_eV": 0.06, "work_of_separation_J_per_m2": 1.49, "shortest_distance_across_A": 2.29, "interface_dipole_eV": -0.83, "alignment": "between types I and II, as the two conduction edges are nearly level"}, "standard_errors": {}, "definitions": {"valence_offset_eV": "The film's valence edge less the substrate's.", "conduction_offset_eV": "The film's conduction edge less the substrate's.", "work_of_separation_J_per_m2": "The energy to part the interface into two relaxed slabs, with the film still strained.", "shortest_distance_across_A": "The shortest distance between an atom of the substrate and one of the film.", "interface_dipole_eV": "How far joining raises the film's levels against the substrate's, from where a common vacuum level puts them."}, "search": ["the learned potential PET-MAD, with D3's dispersion, relaxed 32 placings, and has a work of separation of 1.46 J/m² for this one", "ZnIn₂Se₄ ends, before relaxing and in one cell of its face, in Se₂, ZnIn₂ at 1.6 Å, Se₃ at 3.0 Å (the cut goes through a plane of Se₃, and leaves it partly filled, with Se₂)", "Si ends, before relaxing and in one cell of its face, in Si, Si at 1.4 Å, Si at 2.7 Å", "the far face of Si, away from the interface, is capped with hydrogen, which the count of atoms includes"], "other_endings": [], "bonding": "shortest distance across 2.29 Å (Si–Se, the film's atom first); contacts within 1.17 times their covalent radii and 0.7 Å of both atoms' shortest: Si–Se 4.6 per nm² at 2.29–2.39 Å, Si–Zn 1.5 per nm² at 2.43–2.48 Å, Si–In 3.0 per nm² at 2.60–2.71 Å", "structure": {"cell_A": [[11.409, 0.0, 0.0], [0.0, 11.548, 0.0], [0.0, 0.0, 60.48]], "symbols": "Se Se Zn In In Se Se Se Se Zn In In Se Se Se Se Zn In In Se Se Se Se Zn In In Se Se Se Se Zn In In Se Se Se Se Zn In In Se Se Se Se Zn In In Se Se Se Se Zn In In Se Se Se Se Zn In In Se Se Se Se Zn In In Se Se Se Se Zn In In Se Se Se Se Zn In In Se Se Se Se Zn In In Se Se Se Se Zn In In Se Se Se Se Zn In In Se Se Se Se Zn In In Se Se Si Si Si Si Si Si Si Si Si Si Si Si Si Si Si Si Si H H Si Si Si Si Si Si Si Si Si Si Si Si Si Si Si Si Si H H Si Si Si Si Si Si Si Si Si Si Si Si Si Si Si Si Si H H Si Si Si Si Si Si Si Si Si Si Si Si Si Si Si Si Si H H Si Si Si Si Si Si Si Si Si Si Si Si Si Si Si Si Si H H Si Si Si Si Si Si Si Si Si Si Si Si Si Si Si Si Si H H Si Si Si Si Si Si Si Si Si Si Si Si Si Si Si Si Si H H Si Si Si Si Si Si Si Si Si Si Si Si Si Si Si Si Si H H Si Si Si Si Si Si Si Si Si Si Si Si Si Si Si Si Si H H", "substrate_atoms": 112, "positions_from_the_learned_potential_A": [[4.33, 10.2, 6.65], [1.54, 7.04, 6.7], [2.51, 6.18, 8.61], [3.22, 11.06, 8.7], [5.73, 8.53, 8.02], [1.35, 4.26, 9.58], [4.47, 1.53, 9.7], [4.18, 7.36, 9.85], [1.33, 9.95, 9.95], [5.71, 0.02, 11.24], [5.69, 5.77, 11.22], [2.84, 2.9, 11.22], [4.2, 10.03, 12.45], [1.62, 7.29, 12.57], [1.23, 1.52, 12.72], [4.35, 4.26, 12.84], [2.85, 5.77, 14.07], [2.85, 0.0, 14.07], [5.7, 8.66, 14.07], [1.35, 4.26, 15.3], [4.48, 1.52, 15.42], [4.08, 7.29, 15.57], [1.5, 10.03, 15.7], [5.7, 0.0, 16.92], [5.7, 5.77, 16.92], [2.85, 2.89, 16.92], [4.2, 10.03, 18.15], [1.62, 7.29, 18.28], [1.23, 1.52, 18.43], [4.35, 4.26, 18.55], [2.85, 5.77, 19.78], [2.85, 0.0, 19.78], [5.7, 8.66, 19.78], [1.35, 4.26, 21.01], [4.48, 1.52, 21.13], [4.08, 7.29, 21.28], [1.5, 10.03, 21.4], [5.7, 0.0, 22.63], [5.7, 5.77, 22.63], [2.85, 2.89, 22.63], [4.2, 10.03, 23.86], [1.62, 7.29, 23.98], [1.21, 1.51, 24.15], [4.36, 4.25, 24.27], [2.92, 5.82, 25.47], [2.71, 11.43, 25.52], [5.69, 8.66, 25.45], [1.32, 4.52, 26.83], [4.3, 1.27, 27.0], [4.14, 7.31, 27.01], [1.32, 9.9, 27.16], [10.73, 10.98, 28.64], [0.67, 6.47, 28.49], [2.78, 2.99, 28.3], [1.66, 0.25, 29.62], [4.59, 4.5, 29.55], [10.03, 10.2, 6.65], [7.24, 7.04, 6.7], [8.22, 6.18, 8.61], [8.92, 11.06, 8.7], [0.02, 8.53, 8.02], [7.06, 4.26, 9.58], [10.17, 1.53, 9.7], [9.88, 7.36, 9.85], [7.03, 9.95, 9.95], [0.01, 0.02, 11.24], [11.39, 5.77, 11.22], [8.54, 2.9, 11.22], [9.91, 10.03, 12.45], [7.33, 7.29, 12.57], [6.93, 1.52, 12.72], [10.06, 4.26, 12.84], [8.56, 5.77, 14.07], [8.56, 0.0, 14.07], [11.41, 8.66, 14.07], [7.05, 4.26, 15.3], [10.18, 1.52, 15.42], [9.79, 7.29, 15.57], [7.21, 10.03, 15.7], [11.41, 0.0, 16.92], [11.41, 5.77, 16.92], [8.56, 2.89, 16.92], [9.91, 10.03, 18.15], [7.33, 7.29, 18.28], [6.93, 1.52, 18.43], [10.06, 4.26, 18.55], [8.56, 5.77, 19.78], [8.56, 0.0, 19.78], [11.41, 8.66, 19.78], [7.05, 4.26, 21.01], [10.18, 1.52, 21.13], [9.79, 7.29, 21.28], [7.21, 10.03, 21.4], [11.41, 0.0, 22.63], [11.41, 5.77, 22.63], [8.56, 2.89, 22.63], [9.91, 10.03, 23.86], [7.33, 7.29, 23.98], [6.94, 1.52, 24.17], [10.08, 4.25, 24.26], [8.7, 5.84, 25.5], [8.5, 11.47, 25.49], [11.39, 8.65, 25.39], [7.22, 4.47, 26.84], [10.18, 1.21, 27.0], [9.95, 7.36, 27.03], [7.15, 9.96, 27.14], [5.36, 11.11, 28.49], [6.17, 6.29, 28.42], [8.63, 2.8, 28.32], [6.77, 1.32, 29.51], [9.65, 5.58, 29.66], [1.61, 6.77, 52.44], [1.93, 8.7, 51.16], [0.03, 8.69, 49.79], [11.41, 6.77, 48.43], [1.9, 6.76, 47.07], [1.9, 8.69, 45.71], [11.41, 8.69, 44.34], [11.41, 6.77, 42.99], [1.9, 6.76, 41.62], [1.9, 8.69, 40.26], [11.41, 8.69, 38.89], [11.41, 6.77, 37.54], [1.9, 6.76, 36.17], [1.96, 8.69, 34.9], [11.41, 8.7, 33.71], [0.09, 6.93, 32.24], [1.81, 7.54, 30.72], [2.14, 6.77, 53.83], [0.14, 6.77, 52.64], [5.41, 6.77, 52.44], [5.74, 8.7, 51.16], [3.83, 8.69, 49.79], [3.8, 6.77, 48.43], [5.7, 6.76, 47.07], [5.7, 8.69, 45.71], [3.8, 8.69, 44.34], [3.8, 6.77, 42.99], [5.7, 6.76, 41.62], [5.7, 8.69, 40.26], [3.8, 8.69, 38.89], [3.8, 6.77, 37.54], [5.7, 6.76, 36.17], [5.71, 8.69, 34.86], [3.82, 8.53, 33.51], [3.82, 6.8, 31.86], [5.81, 7.55, 30.74], [5.95, 6.77, 53.83], [3.94, 6.77, 52.64], [9.21, 6.77, 52.44], [9.54, 8.7, 51.16], [7.63, 8.69, 49.79], [7.6, 6.77, 48.43], [9.51, 6.76, 47.07], [9.51, 8.69, 45.71], [7.6, 8.69, 44.34], [7.6, 6.77, 42.99], [9.51, 6.76, 41.62], [9.51, 8.69, 40.26], [7.6, 8.69, 38.89], [7.6, 6.77, 37.54], [9.51, 6.76, 36.17], [9.45, 8.69, 34.9], [7.6, 8.88, 33.52], [7.57, 6.99, 32.2], [9.56, 7.47, 31.09], [9.75, 6.77, 53.83], [7.74, 6.77, 52.64], [1.61, 2.92, 52.44], [1.93, 4.85, 51.16], [0.03, 4.84, 49.79], [11.41, 2.92, 48.43], [1.9, 2.92, 47.07], [1.9, 4.84, 45.71], [11.41, 4.84, 44.34], [11.41, 2.92, 42.99], [1.9, 2.92, 41.62], [1.9, 4.84, 40.26], [11.41, 4.84, 38.89], [11.41, 2.92, 37.54], [1.9, 2.92, 36.17], [1.94, 4.84, 34.76], [0.06, 4.85, 33.36], [0.01, 2.92, 31.95], [1.91, 2.37, 30.66], [2.14, 2.92, 53.83], [0.14, 2.93, 52.64], [5.41, 2.92, 52.44], [5.74, 4.85, 51.16], [3.83, 4.84, 49.79], [3.8, 2.92, 48.43], [5.7, 2.92, 47.07], [5.7, 4.84, 45.71], [3.8, 4.84, 44.34], [3.8, 2.92, 42.99], [5.7, 2.92, 41.62], [5.7, 4.84, 40.26], [3.8, 4.84, 38.89], [3.8, 2.92, 37.54], [5.7, 2.92, 36.17], [5.64, 4.86, 34.77], [3.79, 4.78, 33.25], [3.78, 2.64, 32.08], [5.71, 2.9, 30.76], [5.95, 2.92, 53.83], [3.94, 2.93, 52.64], [9.21, 2.92, 52.44], [9.54, 4.85, 51.16], [7.63, 4.84, 49.79], [7.6, 2.92, 48.43], [9.51, 2.92, 47.07], [9.51, 4.84, 45.71], [7.6, 4.84, 44.34], [7.6, 2.92, 42.99], [9.51, 2.92, 41.62], [9.51, 4.84, 40.26], [7.6, 4.84, 38.89], [7.6, 2.92, 37.54], [9.51, 2.92, 36.17], [9.55, 4.86, 34.79], [7.59, 5.01, 33.5], [7.63, 3.18, 32.09], [9.5, 3.45, 30.68], [9.75, 2.92, 53.83], [7.74, 2.93, 52.64], [1.61, 10.62, 52.44], [1.93, 1.0, 51.16], [0.03, 0.99, 49.79], [11.41, 10.62, 48.43], [1.9, 10.61, 47.07], [1.9, 0.99, 45.71], [11.41, 0.99, 44.34], [11.41, 10.61, 42.99], [1.9, 10.61, 41.62], [1.9, 0.99, 40.26], [11.41, 0.99, 38.89], [11.41, 10.61, 37.54], [1.9, 10.61, 36.17], [1.86, 0.97, 34.78], [11.35, 0.98, 33.37], [11.28, 10.45, 32.23], [1.85, 9.99, 31.11], [2.14, 10.62, 53.83], [0.14, 10.62, 52.64], [5.41, 10.62, 52.44], [5.74, 1.0, 51.16], [3.83, 0.99, 49.79], [3.8, 10.62, 48.43], [5.7, 10.61, 47.07], [5.7, 0.99, 45.71], [3.8, 0.99, 44.34], [3.8, 10.61, 42.99], [5.7, 10.61, 41.62], [5.7, 0.99, 40.26], [3.8, 0.99, 38.89], [3.8, 10.61, 37.54], [5.7, 10.61, 36.17], [5.77, 0.98, 34.77], [3.82, 0.82, 33.5], [3.87, 10.41, 32.16], [5.61, 9.95, 30.62], [5.95, 10.62, 53.83], [3.94, 10.62, 52.64], [9.21, 10.62, 52.44], [9.54, 1.0, 51.16], [7.63, 0.99, 49.79], [7.6, 10.62, 48.43], [9.51, 10.61, 47.07], [9.51, 0.99, 45.71], [7.6, 0.99, 44.34], [7.6, 10.61, 42.99], [9.51, 10.61, 41.62], [9.51, 0.99, 40.26], [7.6, 0.99, 38.89], [7.6, 10.61, 37.54], [9.51, 10.61, 36.17], [9.46, 1.0, 34.76], [7.62, 1.03, 33.24], [7.6, 10.57, 31.83], [9.62, 9.92, 30.6], [9.75, 10.62, 53.83], [7.74, 10.62, 52.64]], "relaxed_positions_A": [[4.33, 10.2, 6.65], [1.54, 7.04, 6.7], [2.51, 6.18, 8.61], [3.22, 11.06, 8.7], [5.73, 8.53, 8.02], [1.35, 4.26, 9.58], [4.47, 1.53, 9.7], [4.18, 7.36, 9.85], [1.33, 9.95, 9.95], [5.71, 0.02, 11.24], [5.69, 5.77, 11.22], [2.84, 2.9, 11.22], [4.2, 10.03, 12.45], [1.62, 7.29, 12.57], [1.23, 1.52, 12.72], [4.35, 4.26, 12.84], [2.85, 5.77, 14.07], [2.85, 0.0, 14.07], [5.7, 8.66, 14.07], [1.35, 4.26, 15.3], [4.48, 1.52, 15.42], [4.08, 7.29, 15.57], [1.5, 10.03, 15.7], [5.7, 0.0, 16.92], [5.7, 5.77, 16.92], [2.85, 2.89, 16.92], [4.2, 10.03, 18.15], [1.62, 7.29, 18.28], [1.23, 1.52, 18.43], [4.35, 4.26, 18.55], [2.85, 5.77, 19.78], [2.85, 0.0, 19.78], [5.7, 8.66, 19.78], [1.35, 4.26, 21.01], [4.48, 1.52, 21.13], [4.08, 7.29, 21.28], [1.5, 10.03, 21.4], [5.7, 0.0, 22.63], [5.7, 5.77, 22.63], [2.85, 2.89, 22.63], [4.2, 10.03, 23.86], [1.62, 7.29, 23.98], [1.22, 1.51, 24.15], [4.36, 4.24, 24.27], [2.91, 5.81, 25.48], [2.72, 11.43, 25.53], [5.69, 8.66, 25.45], [1.29, 4.53, 26.85], [4.3, 1.27, 27.0], [4.14, 7.3, 27.01], [1.33, 9.89, 27.16], [10.72, 10.95, 28.65], [0.67, 6.5, 28.5], [2.78, 2.99, 28.31], [1.67, 0.25, 29.6], [4.6, 4.5, 29.53], [10.03, 10.2, 6.65], [7.24, 7.04, 6.7], [8.22, 6.18, 8.61], [8.92, 11.06, 8.7], [0.02, 8.53, 8.02], [7.06, 4.26, 9.58], [10.17, 1.53, 9.7], [9.88, 7.36, 9.85], [7.03, 9.95, 9.95], [0.01, 0.02, 11.24], [11.39, 5.77, 11.22], [8.54, 2.9, 11.22], [9.91, 10.03, 12.45], [7.33, 7.29, 12.57], [6.93, 1.52, 12.72], [10.06, 4.26, 12.84], [8.56, 5.77, 14.07], [8.56, 0.0, 14.07], [11.41, 8.66, 14.07], [7.05, 4.26, 15.3], [10.18, 1.52, 15.42], [9.79, 7.29, 15.57], [7.21, 10.03, 15.7], [11.41, 0.0, 16.92], [11.41, 5.77, 16.92], [8.56, 2.89, 16.92], [9.91, 10.03, 18.15], [7.33, 7.29, 18.28], [6.93, 1.52, 18.43], [10.06, 4.26, 18.55], [8.56, 5.77, 19.78], [8.56, 0.0, 19.78], [11.41, 8.66, 19.78], [7.05, 4.26, 21.01], [10.18, 1.52, 21.13], [9.79, 7.29, 21.28], [7.21, 10.03, 21.4], [11.41, 0.0, 22.63], [11.41, 5.77, 22.63], [8.56, 2.89, 22.63], [9.91, 10.03, 23.86], [7.33, 7.29, 23.98], [6.94, 1.52, 24.17], [10.09, 4.24, 24.25], [8.69, 5.83, 25.51], [8.5, 11.48, 25.5], [11.39, 8.65, 25.39], [7.21, 4.46, 26.85], [10.2, 1.2, 27.01], [9.93, 7.37, 27.02], [7.16, 9.96, 27.14], [5.35, 11.09, 28.5], [6.2, 6.32, 28.43], [8.64, 2.8, 28.33], [6.78, 1.32, 29.5], [9.64, 5.6, 29.64], [1.61, 6.77, 52.45], [1.94, 8.7, 51.16], [0.03, 8.69, 49.8], [11.41, 6.77, 48.44], [1.9, 6.77, 47.08], [1.9, 8.69, 45.72], [11.41, 8.69, 44.35], [11.41, 6.77, 43.0], [1.9, 6.77, 41.63], [1.9, 8.69, 40.27], [11.41, 8.69, 38.9], [11.41, 6.77, 37.55], [1.9, 6.77, 36.18], [1.96, 8.69, 34.91], [11.41, 8.7, 33.72], [0.09, 6.94, 32.24], [1.81, 7.55, 30.72], [2.14, 6.77, 53.84], [0.14, 6.78, 52.65], [5.41, 6.77, 52.45], [5.74, 8.7, 51.16], [3.83, 8.69, 49.8], [3.8, 6.77, 48.44], [5.71, 6.77, 47.08], [5.7, 8.69, 45.72], [3.8, 8.69, 44.35], [3.8, 6.77, 43.0], [5.71, 6.77, 41.63], [5.7, 8.69, 40.27], [3.8, 8.69, 38.9], [3.8, 6.77, 37.55], [5.71, 6.77, 36.18], [5.71, 8.69, 34.86], [3.82, 8.54, 33.51], [3.82, 6.8, 31.86], [5.82, 7.55, 30.75], [5.95, 6.77, 53.84], [3.94, 6.78, 52.65], [9.22, 6.77, 52.45], [9.54, 8.7, 51.16], [7.64, 8.69, 49.8], [7.61, 6.77, 48.44], [9.51, 6.77, 47.08], [9.51, 8.69, 45.72], [7.61, 8.69, 44.35], [7.61, 6.77, 43.0], [9.51, 6.77, 41.63], [9.51, 8.69, 40.27], [7.61, 8.69, 38.9], [7.61, 6.77, 37.55], [9.51, 6.77, 36.18], [9.45, 8.7, 34.91], [7.59, 8.88, 33.52], [7.58, 6.98, 32.21], [9.56, 7.48, 31.1], [9.75, 6.77, 53.84], [7.74, 6.78, 52.65], [1.61, 2.93, 52.45], [1.94, 4.85, 51.16], [0.03, 4.85, 49.8], [11.41, 2.92, 48.44], [1.9, 2.92, 47.08], [1.9, 4.84, 45.72], [11.41, 4.84, 44.35], [11.41, 2.92, 43.0], [1.9, 2.92, 41.63], [1.9, 4.84, 40.27], [11.41, 4.84, 38.9], [11.41, 2.92, 37.55], [1.9, 2.92, 36.18], [1.95, 4.84, 34.77], [0.06, 4.85, 33.38], [0.0, 2.92, 31.96], [1.9, 2.36, 30.67], [2.14, 2.92, 53.84], [0.14, 2.93, 52.65], [5.41, 2.93, 52.45], [5.74, 4.85, 51.16], [3.83, 4.85, 49.8], [3.8, 2.92, 48.44], [5.71, 2.92, 47.08], [5.7, 4.84, 45.72], [3.8, 4.84, 44.35], [3.8, 2.92, 43.0], [5.71, 2.92, 41.63], [5.7, 4.84, 40.27], [3.8, 4.84, 38.9], [3.8, 2.92, 37.55], [5.71, 2.92, 36.18], [5.64, 4.86, 34.78], [3.79, 4.79, 33.25], [3.78, 2.65, 32.08], [5.71, 2.9, 30.75], [5.95, 2.92, 53.84], [3.94, 2.93, 52.65], [9.22, 2.93, 52.45], [9.54, 4.85, 51.16], [7.64, 4.85, 49.8], [7.61, 2.92, 48.44], [9.51, 2.92, 47.08], [9.51, 4.84, 45.72], [7.61, 4.84, 44.35], [7.61, 2.92, 43.0], [9.51, 2.92, 41.63], [9.51, 4.84, 40.27], [7.61, 4.84, 38.9], [7.61, 2.92, 37.55], [9.51, 2.92, 36.18], [9.55, 4.86, 34.79], [7.59, 5.0, 33.5], [7.62, 3.16, 32.09], [9.51, 3.46, 30.69], [9.75, 2.92, 53.84], [7.74, 2.93, 52.65], [1.61, 10.62, 52.45], [1.94, 1.0, 51.16], [0.03, 1.0, 49.8], [11.41, 10.62, 48.44], [1.9, 10.62, 47.08], [1.9, 0.99, 45.72], [11.41, 0.99, 44.35], [11.41, 10.62, 43.0], [1.9, 10.62, 41.63], [1.9, 0.99, 40.27], [11.41, 0.99, 38.9], [11.41, 10.62, 37.55], [1.9, 10.62, 36.18], [1.86, 0.97, 34.79], [11.35, 0.98, 33.38], [11.28, 10.45, 32.23], [1.85, 10.0, 31.11], [2.14, 10.62, 53.84], [0.14, 10.63, 52.65], [5.41, 10.62, 52.45], [5.74, 1.0, 51.16], [3.83, 1.0, 49.8], [3.8, 10.62, 48.44], [5.71, 10.62, 47.08], [5.7, 0.99, 45.72], [3.8, 0.99, 44.35], [3.8, 10.62, 43.0], [5.71, 10.62, 41.63], [5.7, 0.99, 40.27], [3.8, 0.99, 38.9], [3.8, 10.62, 37.55], [5.71, 10.62, 36.18], [5.77, 0.98, 34.78], [3.82, 0.83, 33.5], [3.87, 10.42, 32.17], [5.6, 9.95, 30.63], [5.95, 10.62, 53.84], [3.94, 10.63, 52.65], [9.22, 10.62, 52.45], [9.54, 1.0, 51.16], [7.64, 1.0, 49.8], [7.61, 10.62, 48.44], [9.51, 10.62, 47.08], [9.51, 0.99, 45.72], [7.61, 0.99, 44.35], [7.61, 10.62, 43.0], [9.51, 10.62, 41.63], [9.51, 0.99, 40.27], [7.61, 0.99, 38.9], [7.61, 10.62, 37.55], [9.51, 10.62, 36.18], [9.46, 1.0, 34.77], [7.62, 1.02, 33.25], [7.6, 10.57, 31.84], [9.62, 9.91, 30.61], [9.75, 10.62, 53.84], [7.74, 10.63, 52.65]], "largest_force_eV_per_A": 0.021}, "notes_on_the_results": {"warnings": ["ZnIn₂Se₄'s bare levels, and so the dipole, are those of its partly filled plane, and may be far from a real surface's. So may the line-up, where the crystals hardly bond.", "The joined cell has rearranged, moving an atom of Se in ZnIn₂Se₄ by 1.4 Å, and another search could end elsewhere.", "The crystals have begun to react or mix, and the values include that. These atoms have lost at least half of their shortest bonds to their own crystal, and are bonded to the other: 1 Se of ZnIn₂Se₄ (from In to Si).", "Alone, the slab of Si has rearranged, moving an atom of Si by 1.3 Å. Its bare levels are that slab's, and the work is measured against it."]}, "run_times": ["structure search with the learned potential PET-MAD and D3 (283 atoms): 1,108 s on 16 vCPUs (AMD EPYC).", "r²SCAN+rVV10 potentials and edges of a bulk crystal in our DFT code, 2 runs (2 to 7 atoms): 5 to 6 s each on 16 vCPUs (AMD EPYC, Intel Xeon).", "HSE06 band edges of a bulk crystal in our DFT code, 2 runs (2 to 7 atoms): 6 to 12 s each on 16 vCPUs (AMD EPYC, Intel Xeon).", "r²SCAN+rVV10 relaxation of a slab in our DFT code, 3 runs (112 to 283 atoms): 145 to 1,254 s each on 16 vCPUs (AMD EPYC, Intel Xeon).", "r²SCAN+rVV10 single point of a slab in our DFT code, 3 runs (112 to 283 atoms): 40 to 373 s each on 16 vCPUs (AMD EPYC, Intel Xeon)."]}